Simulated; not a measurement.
{"formula": "Ca2AuGa3", "space_group": "Cm", "property": "orbital make-up of the electronic states", "method": {"name": "r²SCAN, with Löwdin's projections of the states", "program": "our DFT code", "known_error": "In our tests on 61 crystals, our DFT code and VASP agreed within 0.05 eV on a centre and 1 point on a share nine times in ten, but another choice of orbitals often changes a share by 10 to 60% of itself, and typically moves a centre by 0.1 eV, or by 0.3 for an early metal's d and 0.7 for a metal's p."}, "notes": ["Our DFT code projects the states on free atoms' orbitals, made orthogonal by Löwdin's method, and our own script averages over energy, so counts and shares are approximate.", "A shell's centre is the mean energy of the middle 80% of its filled states, over all its element's atoms, and its marks are the means around their 10% and 90% points. Its count includes its share of the bonds, so a formally empty shell has one too.", "Energies are from the Fermi level, and states are counted down to −12 eV, or −17 for Ga 4s and Ga 4p. A shell may have gaps between its marks, so its centre is a mean and needn't be a level. Weight in a distant band can pull a mark far out, and the centre too.", "Densities of states are of both spins, and are converged to about 5%, except beside narrow peaks and in dips. Those at the Fermi level are averaged over about 0.1 eV, so beside a steep edge they take in its tail.", "The rest of the states lies in shells that aren't named, such as most elements' outer s, or in no orbital, as between the atoms. Most metals' empty p shells aren't projected on, so their neighbours' counts and shares take in part of that weight.", "The empty d shell of Ca is projected on for the shares, and not for the counts.", "The d shell of Ca is wide enough to take in part of the neighbours' states, so its weight at the Fermi level can be too high.", "These states are calculated without spin–orbit coupling, which would split Au 5d."], "caution": "The crystal's structure or ground state is in some doubt; see the notes after the results.", "structure": {"cell": {"a": 10.614, "b": 4.441, "c": 7.262, "beta": 132.22}, "sites": [["Ca", "2a", 0, 0, 0], ["Ca", "2a", 0.0883, 0, 0.5947], ["Au", "2a", 0.3808, 0, 0.5918], ["Ga", "2a", 0.3835, 0, 0.1914], ["Ga", "2a", 0.7083, 0, 0.0204], ["Ga", "2a", 0.7084, 0, 0.4011]], "relaxed_in": "r²SCAN", "starting_structure": "a guess, made by putting other elements into another crystal's structure, and relaxing or resizing it with learned potentials"}, "values": {"filled_shells": {"Au 5d": {"electrons_per_atom": 9.7, "centre_eV": -5.0, "lower_mark_eV": -5.8, "upper_mark_eV": -4.1}, "Ga 4s": {"electrons_per_atom": 1.3, "centre_eV": -6.53, "lower_mark_eV": -9.0, "upper_mark_eV": -2.3}, "Ga 4p": {"electrons_per_atom": 2.6, "centre_eV": -2.74, "lower_mark_eV": -6.8, "upper_mark_eV": -0.6}}, "states_at_the_fermi_level_per_eV_per_atom": 0.4, "mean_states_per_eV_per_atom_in_ranges_from_the_fermi_level": {"−1.5 to 0 eV": 0.41, "−0.3 to 0 eV": 0.34, "0 to 0.3 eV": 0.43, "0 to 1.5 eV": 0.4}, "shares_at_the_fermi_level_percent": {"Ga 4p": 51, "Ca 3d": 32, "Ga 4s": 4, "Au 5d": 3, "the rest": 9}, "states_at_the_fermi_level_per_eV_per_atom_of_its_element": {"Ca 3d": 0.39, "Au 5d": 0.084, "Ga 4s": 0.029, "Ga 4p": 0.42}}, "ground_state": {"method": "r²SCAN", "program": "our DFT code", "energy_above_hull_meV_per_atom": 5, "magnetic_order": "none"}, "notes_on_the_results": {"notes": ["Within 1.5 eV of the Fermi level the density of states, per eV and atom and averaged over about 0.1 eV, is highest (0.61) at −1.20 eV. It stays above half of that from −2.23 to −0.53 eV, which reaches beyond those 1.5 eV. Within 1.5 eV of the Fermi level it is lowest (0.23) at +0.70 eV.", "The remaining notes are on the crystal's structure and ground state.", "Learned potentials relaxed some other structures of this formula and put them higher, and DFT didn't calculate them, so one may still be lower."]}, "run_times": {"this_property": ["Our DFT code, r²SCAN single point with density of states, 2 runs (6 atoms, 9×9×9 k-mesh, 17×17×17 k-mesh for the density of states): 66 to 81 s each on 16 vCPUs (AMD EPYC).", "Of these, the runs added for the analysis of the shells (methods run: r²SCAN) used 18 vCPU-minutes.", "Of these, the runs added for the analysis of the Fermi level (methods run: r²SCAN) used 22 vCPU-minutes.", "A calculation may also rest on runs that weren't added for it."]}}